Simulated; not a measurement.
{"property": "nucleation of a metal on a surface: a small cluster, flat against heaped", "metal": "Mo", "atoms": 3, "substrate": "TiN(111), with a full layer of O in the places of the next N, and H on one O in three", "series": ["Mo clusters on TiN(111), with a full layer of O in the places of the next N, and H on one O in three, by the number of atoms", "Clusters of 3 atoms on TiN(111), with a full layer of O in the places of the next N, and H on one O in three, by the metal", "Clusters of 3 Mo atoms, by the substrate"], "slab": "The slab was cut from the bulk crystal, with 7 atomic layers, of which 4 are Ti. The lowest 3 are held at the bulk's places. A held layer of O covers its back. Its cell has 112 atoms. The full, ordered layer is an idealised ending.", "method": "Plane-wave PAW DFT, with a dipole correction, a 3×3 k-mesh and 0.15 eV of Gaussian smearing, from which the energies are extrapolated to none. r²SCAN+rVV10 (cutoff 570 eV) chose the structures. RPBE (510 eV) and PBEsol (510 eV) relaxed those again wherever they give a value, with no wider search. All are on r²SCAN+rVV10's lattice. In the DFT code each final energy had a search for lower electronic states with collinear spins, which doesn't try every magnetic order. There is no spin–orbit, zero-point or thermal term, and no vibrations were calculated. The free atom is in each method's lowest state, which needn't be the real atom's.", "search": "The learned potentials PET-MAD-S v1.6.0 and PET-OMat-S v1.0.0 (with D3) and a third one relaxed 370 random, grown and altered starts, and any that split or came within 4.3 Å of its periodic image was dropped. r²SCAN+rVV10 at 450 eV on a 2×2 k-mesh shifted off Γ began to relax 19 of their low structures, and went on with 7, of which 4 had the full settings. A potential also chose some of the relaxations' steps, but every structure here ends on DFT's own forces (at most 0.06 eV/Å, or 0.08 in the other relaxed methods).", "definitions": "A cluster is heaped if an atom sits on top of others, or stands over 1.2 Å above one and clearly further from the slab, so an upright one counts. Any other is called flat, and can be tilted, puckered or even three-dimensional. Either may be a saddle. One under which a bond of the slab has parted counts apart, as reacted. Reactions, alloying and defects weren't searched for. But for their difference, the energies are of the lower of flat and heaped, and a positive binding is a gain.", "known_errors": "This method missed our own marks against measurements. In r²SCAN+rVV10, dimers' binding on metals had a median error of 47% (0.09 eV; always guessing the measured median gives 34%), too strong in 6 of 14, with the right sign in 10 of 11 changes over 0.1 eV. Lone atoms' binding, nearly all on metals, had a median error of 26% (0.53 eV; always guessing the measured median gives 15%), too strong in 21 of 26, with the right sign in 48 of 62 changes over 0.1 eV. Whether the flat cluster of six is the lower gave the observed wetting in 50 of 59 pairs, and wrongly said 'wets' in 9 and 'does not wet' in 0, while guessing that metals alone are wetted gets 50. No nitride, silica or passivated face was among these. A search of twice the effort from another seed, on 25 random pairs of this sort, ended over 0.1 eV lower for 8 of 129 structures and as much higher for 1 (by at most 1.2 eV, or 11% of that one's binding against free atoms). It found 6 forms that the first hadn't, and missed 3. With a denser mesh (and a metal one layer thicker) or a wider sheet, the binding per atom of 12 clusters of four against free atoms moved by at most 0.09 eV (2%). Heaped less flat moved by at most 0.11 eV (10% of its mean size), but for one case whose new search missed the lowest heap, by 2.0 eV.", "doubts": ["Some of these results are doubtful; see the notes after them."], "note": "Its flat form's atoms differ in height by 1.2 Å, so that form isn't a level layer.", "energies_eV": {"heaped less flat, for the whole cluster (positive if flat is lower)": {"r²SCAN+rVV10": -0.01, "RPBE": 0.02, "PBEsol": 0.0}, "binding per atom, against lone adatoms": {"r²SCAN+rVV10": 1.23, "RPBE": 1.35, "PBEsol": 1.01}, "binding of the last atom, against a lone adatom": {"r²SCAN+rVV10": 1.57, "RPBE": 1.95, "PBEsol": 1.69}, "energy per atom over the bulk metal": {"r²SCAN+rVV10": 3.5, "RPBE": 3.15, "PBEsol": 3.54}, "binding per atom, against free atoms": {"r²SCAN+rVV10": 2.49, "RPBE": 2.5, "PBEsol": 3.58}}, "agreement_on_the_sign": {"heaped less flat, for the whole cluster (positive if flat is lower)": "too close to tell, as a value is within 0.05 eV of zero", "binding per atom, against lone adatoms": "all 3 methods agree"}, "reacted_over_the_lowest_intact_in_r²SCAN+rVV10_eV": -1.98, "structures_in_r²SCAN+rVV10": {"surface_cell_ang": [[10.35, 0.0], [-5.17, 8.96]], "flat": {"shape": "planar", "raised_atoms": 0, "distances_between_neighbours_ang": [2.18, 2.18, 2.34], "each_atom's_nearest_in_the_slab_ang": ["H 2.63", "O 2.06", "O 2.06"], "heights_over_the_clean_slab's_highest_atom_but_H_ang": [3.12, 1.95, 1.95], "largest_move_of_a_slab_atom_but_H_ang": 0.09, "bader_charge_e": 0.85, "atoms'_Hirshfeld_moments_muB": [-0.3, 0.6, 0.6], "moment_of_the_cell_muB": 0.9, "work_function_eV": 3.68, "binding_within_the_cluster_lifted_off_and_frozen_eV": 4.06, "binding_of_that_frozen_cluster_to_the_slab_eV": 3.39, "distance_to_its_periodic_image_ang": 8.4, "atoms_from_its_middle_ang": ["Mo -0.47 -0.82 0.78", "Mo -0.77 0.99 -0.39", "Mo 1.25 -0.17 -0.39"], "nearest_slab_atoms_ang": ["O 1.28 -0.79 -2.36", "O -1.33 0.72 -2.36", "H 1.29 2.23 -1.37", "H -1.23 -2.13 -1.38", "O 1.28 2.22 -2.35", "Ti 2.19 0.67 -3.52", "Ti -0.51 2.23 -3.52"]}, "heaped": {"shape": "planar", "raised_atoms": 1, "distances_between_neighbours_ang": [2.18, 2.18, 2.35], "each_atom's_nearest_in_the_slab_ang": ["O 2.06", "H 2.79", "O 2.06"], "heights_over_the_clean_slab's_highest_atom_but_H_ang": [1.9, 3.13, 1.89], "largest_move_of_a_slab_atom_but_H_ang": 0.1, "bader_charge_e": 0.86, "atoms'_Hirshfeld_moments_muB": [0.7, -0.4, 0.7], "moment_of_the_cell_muB": 1.0, "work_function_eV": 3.71, "binding_within_the_cluster_lifted_off_and_frozen_eV": 4.07, "binding_of_that_frozen_cluster_to_the_slab_eV": 3.39, "distance_to_its_periodic_image_ang": 8.4, "atoms_from_its_middle_ang": ["Mo 0.44 -1.18 -0.41", "Mo -0.91 0.01 0.82", "Mo 0.46 1.17 -0.42"], "nearest_slab_atoms_ang": ["O -0.21 1.52 -2.33", "O -0.21 -1.55 -2.33", "H 2.49 -0.02 -1.33", "H -2.65 -0.01 -1.35", "O 2.44 -0.01 -2.31", "O 2.37 2.95 -2.38", "Ti 0.61 -0.01 -3.48", "O 2.37 -2.98 -2.39"]}, "reacted": {"shape": "planar", "distances_between_neighbours_ang": [2.14, 2.32, 2.5], "each_atom's_nearest_in_the_slab_ang": ["H 1.88, O 2.16, O 2.20", "O 2.04", "H 1.92, O 2.12"], "heights_over_the_clean_slab's_highest_atom_but_H_ang": [1.62, 1.93, 1.78], "slab_bonds_parted": {"H–O": 1}, "largest_move_of_a_slab_atom_but_H_ang": 0.18, "bader_charge_e": 2.0, "atoms'_Hirshfeld_moments_muB": [1.6, 0.0, -0.9], "moment_of_the_cell_muB": 0.8, "work_function_eV": 3.88, "distance_to_its_periodic_image_ang": 7.9, "atoms_from_its_middle_ang": ["Mo 1.21 -0.77 -0.16", "Mo 0.06 1.22 0.15", "Mo -1.27 -0.45 0.01"], "nearest_slab_atoms_ang": ["H -0.04 -1.51 1.04", "O 0.09 1.52 -1.87", "O -2.42 -0.08 -1.73", "O 0.14 -1.57 -1.85", "O 2.59 -0.12 -1.74", "Ti 0.96 -0.04 -2.99", "O 2.66 -3.03 -1.86", "Ti -1.64 -1.59 -2.94", "H -2.52 2.83 -0.81", "H 2.73 2.94 -0.80"]}}, "lone_adatom": {"binding_against_the_free_atom_eV": {"r²SCAN+rVV10": 1.26, "RPBE": 1.15, "PBEsol": 2.57}, "in_r²SCAN+rVV10": {"each_atom's_nearest_in_the_slab_ang": ["O 2.01, O 2.02, O 2.09"], "heights_over_the_clean_slab's_highest_atom_but_H_ang": [0.78], "largest_move_of_a_slab_atom_but_H_ang": 0.86, "bader_charge_e": 0.85, "atoms'_Hirshfeld_moments_muB": [1.0], "moment_of_the_cell_muB": 1.0, "work_function_eV": 3.11}}, "free_atom's_unpaired_electrons": {"r²SCAN+rVV10": 6.0, "RPBE": 6.0, "PBEsol": 6.0}, "bulk_metal_cohesive_energy_eV": {"r²SCAN+rVV10": 5.99, "RPBE": 5.65, "PBEsol": 7.12}, "clean_slab_in_r²SCAN+rVV10": {"work_function_eV": 3.55}, "other_runs": "Those of the lone adatom, the clean slab and the other references are in this pair's record of two atoms, and each smaller cluster's in its own.", "notes_on_the_results": {"doubts": ["With 1 and 3 Mo a reacted structure lies lower in r²SCAN+rVV10, so the intact ones that the energies use are only metastable."]}, "run_times": ["relaxations with a learned potential, and not DFT, 4 runs (115 atoms): 1 to 20 s each on one shared H100.", "search for a cluster's structures on the learned potential PET-MAD-S v1.6.0 (115 atoms): 723 s on 8 vCPUs (AMD EPYC).", "search for a cluster's structures on the learned potential PET-OMat-S v1.0.0 (115 atoms): 466 s on 8 vCPUs (Intel Xeon).", "r²SCAN+rVV10 points of a first look at a cluster, in the DFT code, 10 runs (115 atoms): 130 to 401 s each on 16 vCPUs (AMD EPYC, AMD EPYC 9755, Intel Xeon, Intel Xeon 6975P-C).", "r²SCAN+rVV10 points of a first look at a cluster (first steps chosen on PET-MAD-S v1.6.0, corrected to them), in the DFT code, 5 runs (115 atoms): 145 to 236 s each on 16 vCPUs (AMD EPYC, Intel Xeon, Intel Xeon 6975P-C).", "r²SCAN+rVV10 points of a first look at a cluster (first steps chosen on PET-OMat-S v1.0.0, corrected to them), in the DFT code, 4 runs (115 atoms): 146 to 326 s each on 16 vCPUs (AMD EPYC).", "r²SCAN+rVV10 points that relax a cluster (first steps chosen on PET-MAD-S v1.6.0, corrected to them), in the DFT code, 3 runs (115 atoms): 169 to 560 s each on 16 vCPUs (AMD EPYC, Intel Xeon, Intel Xeon 6975P-C).", "r²SCAN+rVV10 points that relax a cluster, in the DFT code, 2 runs (115 atoms): 311 to 399 s each on 16 vCPUs (Intel Xeon).", "r²SCAN+rVV10 points that relax a cluster, with the search for lower states, in the DFT code (115 atoms): 1,304 s on 32 vCPUs (AMD EPYC 9755).", "r²SCAN+rVV10 points that relax a cluster, with the search for lower states (first steps chosen on PET-MAD-S v1.6.0, corrected to them), in the DFT code, 3 runs (115 atoms): 1,220 to 2,338 s each on 32 vCPUs (AMD EPYC 9755).", "RPBE points that relax a cluster, with the search for lower states, in the DFT code (115 atoms): 1,024 s on 32 vCPUs (AMD EPYC 9755).", "PBEsol points that relax a cluster, with the search for lower states, in the DFT code (115 atoms): 920 s on 32 vCPUs (AMD EPYC 9755).", "r²SCAN+rVV10 single points of a cluster lifted off its slab, with the search for lower states, in the DFT code, 2 runs (3 atoms): 255 to 259 s each on 8 vCPUs (AMD EPYC 9755).", "RPBE points that relax a cluster, with the search for lower states (first steps chosen on PET-MAD-S v1.6.0, corrected to them), in the DFT code (115 atoms): 1,152 s on 32 vCPUs (AMD EPYC 9755).", "PBEsol points that relax a cluster, with the search for lower states (first steps chosen on PET-MAD-S v1.6.0, corrected to them), in the DFT code (115 atoms): 1,138 s on 32 vCPUs (Intel Xeon)."]}